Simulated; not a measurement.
{"material": "Pm-3m CoAl(110) on Pnma Sb₂S₃(100)", "family": "metals on semiconductors and insulators", "design": {"substrate": "Sb2S3", "film": "CoAl", "fit": 1}, "method": "One abrupt interface between two stoichiometric slabs in vacuum, at 0 K, with the film strained to the substrate. Indices are on the axes of each space group's standard setting. Each crystal was relaxed beforehand in r²SCAN+rVV10 in VASP. The learned potential PET-MAD ranked its faces and endings, and with D3 chose the arrangement, and but for magnetic metals and some other magnets set the film's thinning and inner displacements and each slab's far face, which DFT holds as they are. r²SCAN+rVV10 in our DFT code (PAW, 480 eV, dipole correction) relaxed up to 6 Å on each side of the interface, and the same atoms of each slab alone, for up to three pairs of endings. The values are those of the pair with the highest work of separation less the cost of its two cuts, which is the potential's less what the bare slabs gain in DFT. Band edges are those of the unstrained bulk crystals in HSE06, plus any spin–orbit shift from r²SCAN in VASP, lined up by the atoms' potentials in each slab's middle, and followed to the interface along any field there.", "check_against_measurements": {"summary": "The barriers were compared with published measurements on 249 pairs, whatever face was measured and with a pair's two barriers related by its measured gap, and were 0.45 eV off for electrons and 0.53 for holes (root mean square), with the largest misses on wide gaps. Their differences between two substrates under one metal beat predicting none, though for electrons only narrowly without the gaps of over 5 eV, but those between two metals on one substrate didn't: they were 0.44 eV off against 0.38, though 70% of those measured at 0.2 eV or more had the right sign. The works were compared with those of 62 pairs, mostly from liquid drops on ceramics or glass and then raised by 28% (the median by which the solid metals' calculated surface energies exceed their liquids' measured surface tensions), and were 0.76 J/m² too high on average, most of all on nitrides, SiC and diamond, and their differences were worse than predicting none (1.04 against 0.54 J/m²). The dipole is unchecked. Where two metals' barriers were calculated to differ by 0.65 eV or more, the measured difference was typically a third of that, so a ranking of metals is the calculation's, and may not hold in real contacts. The 25 electron barriers that were calculated at 0.6 eV or less, with 1.5 eV or more for holes, were 0.5 eV too low on average. About a fifth of the library was added after this comparison: most of its magnets, ordered alloys and semimetals, every crystal of over 24 atoms, and those with Pr, Nd or a noble gas. Eleven electron barriers with those metals, seven of them Cr's, were then 0.77 eV off, or 0.43 without Cr on BN, which was 2.2 eV too low. Three more were stopped unfinished.", "properties": {"electron barrier": {"bar": "missed, with an error in a change of substrate of 0.63 eV, against a bar of 0.40 and 1.31 for predicting no change", "least_change_taken_as_resolved": "0.65 eV"}, "hole barrier": {"bar": "missed, with an error in a change of substrate of 0.80 eV, against a bar of 0.40 and 1.71 for predicting no change", "least_change_taken_as_resolved": "0.8 eV"}}, "failed": {"a barrier's change between two metals on one substrate": "an error of 0.44 eV, against a bar of 0.40 and 0.38 for predicting no change", "work of separation": "an error in a change of 1.04 J/m², against a bar of 0.45 and 0.54 for predicting no change"}}, "known_limit": "Against measurements of liquid metals on crystals with a gap, this method's works of separation did worse than predicting no change. They are those of ideal, clean faces, and can be many times the measured ones, above all on diamond, SiC and nitrides.", "warnings": ["Nothing tests how far the two crystals would react in time, or whether this interface could be grown. Other faces, endings or oxygen contents can give very different values."], "substrate": {"formula": "Sb2S3", "space_group": "Pnma", "lattice_lengths_A": [11.443, 3.839, 11.22], "face": "(100)", "cells_in_the_ending": 1, "outer_planes_before_relaxing": "S, SbS at 0.8 Å, SbS at 1.9 Å, SbS at 2.8 Å", "on_the_relaxed_bare_face": "each element's outermost atom lies at a depth of 0.0 Å for S and 0.7 Å for Sb", "hse06_gap_eV": 1.78, "r2scan_rvv10_gap_without_spin_orbit_coupling_eV": 1.47, "spin_orbit_coupling_included": true, "bare_ionisation_energy_eV": 5.78, "bare_electron_affinity_eV": 4.0}, "film": {"formula": "CoAl", "space_group": "Pm-3m", "lattice_lengths_A": [2.817, 2.817, 2.817], "face": "(110)", "cells_in_the_ending": 1, "outer_planes_before_relaxing": "CoAl, CoAl at 2.0 Å", "on_the_relaxed_bare_face": "each element's outermost atom lies at a depth of 0.0 Å for Al and 0.2 Å for Co", "note": "The lattice lengths are the unstrained crystal's, and the bare levels the strained film's.", "bare_work_function_eV": 4.99}, "fit": "4 cells of CoAl(110) on 1 of Sb₂S₃(100), with [1-10] along [010], in 43.1 Å² and 88 atoms; the film is strained by −0.4% and −3.6% in the plane and +0.7% along its normal", "values": {"electron_barrier_eV": 0.76, "hole_barrier_eV": 1.03, "work_of_separation_J_per_m2": 1.25, "shortest_distance_across_A": 2.18, "interface_dipole_eV": 0.24}, "standard_errors": {}, "definitions": {"electron_barrier_eV": "The substrate's conduction edge less the Fermi level.", "hole_barrier_eV": "The Fermi level less the substrate's valence edge.", "work_of_separation_J_per_m2": "The energy to part the interface into two relaxed slabs, with the film still strained.", "shortest_distance_across_A": "The shortest distance between an atom of the substrate and one of the film.", "interface_dipole_eV": "How far joining raises the film's levels against the substrate's, from where a common vacuum level puts them."}, "search": ["the learned potential PET-MAD, with D3's dispersion, relaxed 32 placings, and has a work of separation of 1.29 J/m² for this one", "Sb₂S₃ ends, before relaxing and in one cell of its face, in S, SbS at 0.8 Å, SbS at 1.9 Å, SbS at 2.8 Å", "CoAl ends, before relaxing and in one cell of its face, in CoAl, CoAl at 2.0 Å"], "other_endings": [], "bonding": "shortest distance across 2.18 Å (Co–S, the film's atom first); contacts within 1.17 times their covalent radii and 0.7 Å of both atoms' shortest: Co–S 7.0 per nm² at 2.18–2.51 Å, Al–S 4.6 per nm² at 2.29–2.35 Å, Co–Sb 2.3 per nm² at 2.39 Å", "structure": {"cell_A": [[3.839, 0.0, 0.0], [0.0, 11.22, 0.0], [0.0, 0.0, 48.0]], "symbols": "S Sb S S Sb Sb S S Sb S S Sb S S Sb Sb S S Sb S S Sb S S Sb Sb S S Sb S S Sb S S Sb Sb S S Sb S Co Al Co Al Co Al Co Al Co Al Co Al Co Al Co Al Co Al Co Al Co Al Co Al Co Al Co Al Co Al Co Al Co Al Co Al Co Al Co Al Co Al Co Al Co Al Co Al", "substrate_atoms": 40, "positions_from_the_learned_potential_A": [[0.95, 2.08, 7.1], [2.87, 0.43, 7.79], [2.87, 4.95, 7.84], [0.96, 9.77, 8.92], [0.95, 3.83, 9.03], [2.87, 7.6, 9.78], [2.87, 1.31, 10.06], [0.95, 6.25, 10.81], [0.95, 10.8, 11.15], [2.87, 9.02, 11.83], [0.96, 3.47, 12.83], [2.88, 5.22, 13.48], [2.88, 0.68, 13.75], [0.96, 6.98, 14.6], [0.96, 1.95, 14.85], [2.88, 9.27, 15.5], [2.88, 4.24, 15.75], [0.96, 10.54, 16.6], [0.96, 6.0, 16.87], [2.88, 7.75, 17.52], [0.96, 2.14, 18.55], [2.88, 0.39, 19.2], [2.88, 4.93, 19.48], [0.96, 9.85, 20.32], [0.96, 3.66, 20.57], [2.88, 7.56, 21.22], [2.88, 1.37, 21.47], [0.96, 6.29, 22.32], [0.96, 10.83, 22.59], [2.88, 9.08, 23.24], [0.98, 3.42, 24.28], [2.95, 5.56, 24.99], [2.92, 0.54, 25.45], [0.99, 7.02, 25.93], [0.99, 2.15, 26.29], [2.9, 9.79, 27.08], [2.91, 4.11, 27.23], [0.98, 10.82, 28.57], [1.0, 5.4, 28.58], [2.9, 7.77, 29.14], [2.91, 10.57, 40.71], [0.99, 0.76, 40.9], [0.99, 10.57, 38.77], [2.91, 0.76, 38.81], [2.91, 10.57, 36.8], [0.99, 0.76, 36.81], [0.99, 10.57, 34.8], [2.91, 0.75, 34.82], [2.91, 10.6, 32.81], [0.99, 0.77, 32.81], [0.99, 10.65, 30.75], [2.91, 0.83, 30.76], [2.91, 2.16, 40.71], [0.99, 3.56, 40.9], [0.99, 2.16, 38.77], [2.91, 3.56, 38.81], [2.91, 2.16, 36.8], [0.99, 3.56, 36.81], [0.99, 2.15, 34.83], [2.91, 3.56, 34.83], [2.91, 2.16, 32.87], [0.99, 3.54, 32.85], [0.99, 2.18, 30.92], [2.91, 3.53, 30.72], [2.91, 4.96, 40.71], [0.99, 6.37, 40.9], [0.99, 4.96, 38.77], [2.91, 6.37, 38.81], [2.91, 4.96, 36.8], [0.99, 6.37, 36.81], [0.99, 4.97, 34.82], [2.91, 6.37, 34.81], [2.91, 4.93, 32.86], [0.99, 6.37, 32.81], [0.99, 4.89, 30.89], [2.91, 6.24, 30.89], [2.91, 7.77, 40.71], [0.99, 9.17, 40.9], [0.99, 7.77, 38.77], [2.91, 9.17, 38.81], [2.91, 7.77, 36.8], [0.99, 9.17, 36.81], [0.99, 7.78, 34.79], [2.91, 9.18, 34.8], [2.91, 7.78, 32.78], [0.99, 9.19, 32.76], [0.99, 7.76, 30.73], [2.91, 9.3, 30.84]], "relaxed_positions_A": [[0.95, 2.08, 7.1], [2.87, 0.43, 7.79], [2.87, 4.95, 7.84], [0.96, 9.77, 8.92], [0.95, 3.83, 9.03], [2.87, 7.6, 9.78], [2.87, 1.31, 10.06], [0.95, 6.25, 10.81], [0.95, 10.8, 11.15], [2.87, 9.02, 11.83], [0.96, 3.47, 12.83], [2.88, 5.22, 13.48], [2.88, 0.68, 13.75], [0.96, 6.98, 14.6], [0.96, 1.95, 14.85], [2.88, 9.27, 15.5], [2.88, 4.24, 15.75], [0.96, 10.54, 16.6], [0.96, 6.0, 16.87], [2.88, 7.75, 17.52], [0.96, 2.14, 18.55], [2.88, 0.39, 19.2], [2.88, 4.93, 19.48], [0.96, 9.85, 20.32], [0.96, 3.66, 20.57], [2.88, 7.56, 21.22], [2.88, 1.37, 21.47], [0.96, 6.29, 22.32], [0.96, 10.83, 22.59], [2.88, 9.08, 23.24], [0.98, 3.43, 24.3], [2.93, 5.55, 25.0], [2.91, 0.53, 25.44], [0.99, 7.01, 25.93], [0.99, 2.13, 26.29], [2.91, 9.74, 27.09], [2.91, 4.11, 27.24], [0.99, 10.84, 28.58], [0.99, 5.42, 28.57], [2.9, 7.78, 29.14], [2.91, 10.58, 40.76], [0.99, 0.77, 40.95], [0.99, 10.58, 38.82], [2.91, 0.76, 38.86], [2.91, 10.58, 36.85], [0.99, 0.76, 36.86], [0.99, 10.58, 34.83], [2.91, 0.76, 34.85], [2.91, 10.61, 32.83], [0.99, 0.77, 32.81], [0.99, 10.65, 30.75], [2.91, 0.84, 30.76], [2.91, 2.17, 40.76], [0.99, 3.57, 40.95], [0.99, 2.17, 38.82], [2.91, 3.57, 38.86], [2.91, 2.17, 36.85], [0.99, 3.57, 36.86], [0.99, 2.16, 34.85], [2.91, 3.56, 34.87], [2.91, 2.17, 32.87], [0.99, 3.55, 32.87], [0.99, 2.2, 30.92], [2.91, 3.55, 30.7], [2.91, 4.97, 40.76], [0.99, 6.38, 40.95], [0.99, 4.97, 38.82], [2.91, 6.37, 38.86], [2.91, 4.97, 36.85], [0.99, 6.37, 36.86], [0.99, 4.97, 34.85], [2.91, 6.37, 34.85], [2.91, 4.94, 32.88], [0.99, 6.36, 32.83], [0.99, 4.9, 30.91], [2.91, 6.26, 30.93], [2.91, 7.78, 40.76], [0.99, 9.18, 40.95], [0.99, 7.78, 38.82], [2.91, 9.18, 38.86], [2.91, 7.78, 36.85], [0.99, 9.18, 36.86], [0.99, 7.78, 34.82], [2.91, 9.19, 34.84], [2.91, 7.78, 32.82], [0.99, 9.2, 32.78], [0.99, 7.77, 30.76], [2.91, 9.29, 30.86]], "largest_force_eV_per_A": 0.011}, "run_times": ["structure search with the learned potential PET-MAD and D3 (88 atoms): 167 s on 16 vCPUs (AMD EPYC).", "r²SCAN+rVV10 potentials and edges of a bulk crystal in our DFT code (20 atoms): 6 s on 16 vCPUs (AMD EPYC).", "HSE06 band edges of a bulk crystal in our DFT code (20 atoms): 18 s on 16 vCPUs (AMD EPYC).", "r²SCAN+rVV10 relaxation of a slab in our DFT code, 3 runs (40 to 88 atoms): 25 to 229 s each on 16 vCPUs (AMD EPYC, Intel Xeon).", "r²SCAN+rVV10 single point of a slab in our DFT code, 3 runs (40 to 88 atoms): 32 to 286 s each on 16 vCPUs (AMD EPYC, Intel Xeon)."]}